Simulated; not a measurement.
{"material": "P6₃/mmc SrIn₂P₂(0001) on P6₃/mmc MoS₂(0001)", "family": "junctions of semiconductors and insulators", "design": {"substrate": "MoS2", "film": "SrIn2P2", "fit": 1}, "method": "One abrupt interface between two stoichiometric slabs in vacuum, at 0 K, with the film strained to the substrate. Indices are on the axes of each space group's standard setting. Each crystal was relaxed beforehand in r²SCAN+rVV10 in VASP. The learned potential PET-MAD ranked its faces and endings, and with D3 chose the arrangement, and but for magnetic metals and some other magnets set the film's thinning and inner displacements and each slab's far face, which DFT holds as they are. r²SCAN+rVV10 in our DFT code (PAW, 480 eV, dipole correction) relaxed up to 6 Å on each side of the interface, and the same atoms of each slab alone, for up to three pairs of endings. The values are those of the pair with the highest work of separation less the cost of its two cuts, which is the potential's less what the bare slabs gain in DFT. Band edges are those of the unstrained bulk crystals in HSE06, plus any spin–orbit shift from r²SCAN in VASP, lined up by the atoms' potentials in each slab's middle, and followed to the interface along any field there.", "check_against_measurements": {"summary": "The valence offsets were compared with published measurements on 103 pairs, whatever face was measured, and the conduction offsets on 40, many of them derived from measured gaps. They were 0.91 and 0.93 eV off (root mean square). Half of the valence offsets were within 0.38 eV, but 19 missed by over 1 eV, and the worst by 3.9 eV. Sorted afterwards, those with a face that is said to be made neutral by a partly filled plane, or with a warning of a field, did no better than predicting no change, and those with a gap of over 6 eV were about 1.2 eV off. The work and the dipole are unchecked. About a fifth of the library was added after this comparison: most of its magnets, ordered alloys and semimetals, every crystal of over 24 atoms, and those with Pr, Nd or a noble gas.", "properties": {"valence offset": {"bar": "missed, with a mean error in a change of 0.92 eV, against a bar of 0.35 and 1.76 for predicting no change", "least_change_taken_as_resolved": "0.95 eV"}, "conduction offset": {"bar": "missed, with a mean error in a change of 0.70 eV, against a bar of 0.35 and 1.42 for predicting no change", "least_change_taken_as_resolved": "0.95 eV"}}}, "warnings": ["Nothing tests how far the two crystals would react in time, or whether this interface could be grown. Other faces, endings or oxygen contents can give very different values."], "caution": "Some of these results are doubtful; see the notes after them.", "substrate": {"formula": "MoS2", "space_group": "P6_3/mmc", "lattice_lengths_A": [3.175, 3.175, 12.402], "face": "(0001)", "cells_in_the_ending": 1, "outer_planes_before_relaxing": "S, Mo at 1.6 Å", "on_the_relaxed_bare_face": "each element's outermost atom lies at a depth of 0.0 Å for S and 1.6 Å for Mo", "hse06_gap_eV": 1.45, "r2scan_rvv10_gap_without_spin_orbit_coupling_eV": 1.01, "spin_orbit_coupling_included": true, "bare_ionisation_energy_eV": 5.73, "bare_electron_affinity_eV": 4.29}, "film": {"formula": "SrIn2P2", "space_group": "P6_3/mmc", "lattice_lengths_A": [4.108, 4.108, 17.88], "face": "(0001)", "cells_in_the_ending": 1, "outer_planes_before_relaxing": "In, P at 1.1 Å", "on_the_relaxed_bare_face": "each element's outermost atom lies at a depth of 0.0 Å for In, 1.5 Å for P and 3.6 Å for Sr", "note": "The lattice lengths are the unstrained crystal's, and the bare levels the strained film's.", "hse06_gap_eV": 1.0, "r2scan_rvv10_gap_without_spin_orbit_coupling_eV": 0.78, "spin_orbit_coupling_included": true, "bare_ionisation_energy_eV": 4.62, "bare_electron_affinity_eV": 3.61}, "fit": "4 cells of SrIn₂P₂(0001) on 7 of MoS₂(0001), with [1-210] along [5-4-10], in 61.1 Å² and 144 atoms; the film is strained by +2.2% and +2.2% in the plane and −1.5% along its normal", "values": {"valence_offset_eV": 0.41, "conduction_offset_eV": -0.03, "work_of_separation_J_per_m2": 0.56, "shortest_distance_across_A": 2.71, "interface_dipole_eV": -0.7, "alignment": "between types I and II, as the two conduction edges are nearly level"}, "standard_errors": {}, "definitions": {"valence_offset_eV": "The film's valence edge less the substrate's.", "conduction_offset_eV": "The film's conduction edge less the substrate's.", "work_of_separation_J_per_m2": "The energy to part the interface into two relaxed slabs, with the film still strained.", "shortest_distance_across_A": "The shortest distance between an atom of the substrate and one of the film.", "interface_dipole_eV": "How far joining raises the film's levels against the substrate's, from where a common vacuum level puts them."}, "search": ["the learned potential PET-MAD, with D3's dispersion, relaxed 32 placings, and has a work of separation of 0.77 J/m² for this one", "MoS₂ ends, before relaxing and in one cell of its face, in S, Mo at 1.6 Å", "SrIn₂P₂ ends, before relaxing and in one cell of its face, in In, P at 1.1 Å"], "other_endings": [], "bonding": "shortest distance across 2.71 Å (In–S, the film's atom first); contacts within 1.17 times their covalent radii and 0.7 Å of both atoms' shortest: In–S 1.6 per nm² at 2.71 Å", "structure": {"cell_A": [[-1.587, 8.248, 0.0], [-6.35, -5.499, 0.0], [0.0, 0.0, 61.44]], "symbols": "S Mo S S Mo S S Mo S S Mo S S Mo S S Mo S S Mo S S Mo S S Mo S S Mo S S Mo S S Mo S S Mo S S Mo S S Mo S S Mo S S Mo S S Mo S S Mo S S Mo S S Mo S S Mo S S Mo S S Mo S S Mo S S Mo S S Mo S S Mo S In P Sr P In In P Sr P In In P Sr P In In P Sr P In In P Sr P In In P Sr P In In P Sr P In In P Sr P In In P Sr P In In P Sr P In In P Sr P In In P Sr P In", "substrate_atoms": 84, "positions_from_the_learned_potential_A": [[-3.18, -1.83, 6.84], [-4.76, -0.92, 8.39], [-3.18, -1.83, 9.95], [-4.76, -0.92, 13.0], [-3.17, -1.83, 14.55], [-4.76, -0.92, 16.11], [-3.17, -1.83, 19.2], [-4.76, -0.92, 20.75], [-3.17, -1.83, 22.31], [-4.76, -0.92, 25.28], [-3.17, -1.83, 26.84], [-4.73, -0.93, 28.4], [-4.76, 0.92, 6.84], [-6.35, 1.83, 8.39], [-4.76, 0.92, 9.95], [-6.35, 1.83, 13.0], [-4.76, 0.92, 14.55], [-6.35, 1.83, 16.11], [-4.76, 0.92, 19.2], [-6.35, 1.83, 20.75], [-4.76, 0.92, 22.31], [-6.35, 1.85, 25.3], [-4.76, 0.92, 26.84], [-6.32, 1.83, 28.42], [-1.59, 0.92, 6.84], [-3.18, 1.83, 8.39], [-1.59, 0.92, 9.95], [-3.17, 1.83, 13.0], [-1.59, 0.92, 14.55], [-3.17, 1.83, 16.11], [-1.59, 0.92, 19.2], [-3.17, 1.83, 20.75], [-1.59, 0.92, 22.31], [-3.17, 1.85, 25.28], [-1.58, 0.93, 26.84], [-3.2, 1.83, 28.4], [-3.18, 3.67, 6.84], [-4.76, 4.58, 8.39], [-3.18, 3.67, 9.95], [-4.76, 4.58, 13.0], [-3.17, 3.67, 14.55], [-4.76, 4.58, 16.11], [-3.17, 3.67, 19.2], [-4.76, 4.58, 20.75], [-3.17, 3.67, 22.31], [-4.76, 4.57, 25.3], [-3.18, 3.66, 26.86], [-4.76, 4.61, 28.42], [-6.35, 3.67, 6.84], [-6.35, -3.67, 8.39], [-6.35, 3.67, 9.95], [-6.35, -3.67, 13.0], [-6.35, 3.67, 14.55], [-6.35, -3.67, 16.11], [-6.35, 3.67, 19.2], [-6.35, -3.67, 20.75], [-6.35, 3.67, 22.31], [-6.33, -3.66, 25.3], [-6.34, 3.67, 26.89], [-6.36, -3.67, 28.42], [-6.35, -1.83, 6.84], [-1.59, 4.58, 8.39], [-6.35, -1.83, 9.95], [-1.59, 4.58, 13.0], [-6.35, -1.83, 14.55], [-1.59, 4.58, 16.11], [-6.35, -1.83, 19.2], [-1.59, 4.58, 20.75], [-6.35, -1.83, 22.31], [-1.58, 4.59, 25.31], [-6.33, -1.83, 26.86], [-1.58, 4.59, 28.4], [-1.59, 6.42, 6.84], [-1.59, -0.92, 8.39], [-1.59, 6.42, 9.95], [-1.59, -0.92, 13.0], [-1.59, 6.42, 14.55], [-1.59, -0.92, 16.11], [-1.59, 6.42, 19.2], [-1.59, -0.92, 20.75], [-1.59, 6.42, 22.31], [-1.57, -0.91, 25.28], [-1.58, 6.44, 26.86], [-1.58, -0.88, 28.4], [-2.37, 2.31, 54.6], [-4.75, 1.86, 53.42], [-3.16, 0.03, 51.52], [-2.37, 2.31, 49.58], [-4.75, 1.86, 48.48], [-4.74, 1.86, 45.71], [-2.36, 2.32, 44.61], [-3.15, 0.03, 42.69], [-4.74, 1.86, 40.77], [-2.36, 2.32, 39.68], [-2.37, 2.31, 36.9], [-4.75, 1.86, 35.8], [-3.17, 0.02, 33.93], [-2.33, 2.29, 31.93], [-4.74, 1.91, 30.82], [-6.34, 3.69, 54.6], [-0.78, 0.48, 53.42], [-7.13, 1.4, 51.52], [-6.34, 3.69, 49.58], [-0.78, 0.48, 48.48], [-0.77, 0.49, 45.71], [-6.33, 3.69, 44.61], [-7.12, 1.4, 42.69], [-0.77, 0.49, 40.77], [-6.33, 3.69, 39.68], [-6.34, 3.69, 36.9], [-0.78, 0.48, 35.8], [-7.14, 1.4, 33.94], [-6.34, 3.69, 31.98], [-0.74, 0.44, 30.82], [-3.16, 6.44, 54.6], [-3.96, -2.27, 53.42], [-3.96, 4.15, 51.52], [-3.16, 6.44, 49.58], [-3.96, -2.27, 48.48], [-3.95, -2.26, 45.71], [-3.15, 6.44, 44.61], [-3.95, 4.15, 42.69], [-3.95, -2.26, 40.77], [-3.15, 6.44, 39.68], [-3.16, 6.44, 36.9], [-3.96, -2.27, 35.8], [-3.96, 4.13, 33.94], [-3.2, 6.41, 31.93], [-4.01, -2.29, 30.82], [-5.54, -0.44, 54.6], [-1.58, 4.61, 53.42], [-6.34, -2.72, 51.52], [-5.55, -0.44, 49.58], [-1.58, 4.6, 48.48], [-1.57, 4.61, 45.71], [-5.54, -0.43, 44.61], [-6.33, -2.72, 42.69], [-1.57, 4.61, 40.77], [-5.54, -0.43, 39.68], [-5.54, -0.44, 36.9], [-1.58, 4.61, 35.8], [-6.33, -2.72, 33.94], [-5.55, -0.39, 31.94], [-1.57, 4.6, 31.01]], "relaxed_positions_A": [[-3.18, -1.83, 6.84], [-4.76, -0.92, 8.39], [-3.18, -1.83, 9.95], [-4.76, -0.92, 13.0], [-3.17, -1.83, 14.55], [-4.76, -0.92, 16.11], [-3.17, -1.83, 19.2], [-4.76, -0.92, 20.75], [-3.17, -1.83, 22.31], [-4.76, -0.91, 25.31], [-3.16, -1.82, 26.86], [-4.72, -0.92, 28.44], [-4.76, 0.92, 6.84], [-6.35, 1.83, 8.39], [-4.76, 0.92, 9.95], [-6.35, 1.83, 13.0], [-4.76, 0.92, 14.55], [-6.35, 1.83, 16.11], [-4.76, 0.92, 19.2], [-6.35, 1.83, 20.75], [-4.76, 0.92, 22.31], [-6.36, 1.86, 25.34], [-4.76, 0.93, 26.86], [-6.33, 1.84, 28.48], [-1.59, 0.92, 6.84], [-3.18, 1.83, 8.39], [-1.59, 0.92, 9.95], [-3.17, 1.83, 13.0], [-1.59, 0.92, 14.55], [-3.17, 1.83, 16.11], [-1.59, 0.92, 19.2], [-3.17, 1.83, 20.75], [-1.59, 0.92, 22.31], [-3.17, 1.85, 25.31], [-1.58, 0.93, 26.87], [-3.2, 1.83, 28.43], [-3.18, 3.67, 6.84], [-4.76, 4.58, 8.39], [-3.18, 3.67, 9.95], [-4.76, 4.58, 13.0], [-3.17, 3.67, 14.55], [-4.76, 4.58, 16.11], [-3.17, 3.67, 19.2], [-4.76, 4.58, 20.75], [-3.17, 3.67, 22.31], [-4.76, 4.58, 25.34], [-3.18, 3.67, 26.89], [-4.76, 4.61, 28.48], [-6.35, 3.67, 6.84], [-6.35, -3.67, 8.39], [-6.35, 3.67, 9.95], [-6.35, -3.67, 13.0], [-6.35, 3.67, 14.55], [-6.35, -3.67, 16.11], [-6.35, 3.67, 19.2], [-6.35, -3.67, 20.75], [-6.35, 3.67, 22.31], [-6.33, -3.64, 25.34], [-6.34, 3.68, 26.93], [-6.36, -3.66, 28.49], [-6.35, -1.83, 6.84], [-1.59, 4.58, 8.39], [-6.35, -1.83, 9.95], [-1.59, 4.58, 13.0], [-6.35, -1.83, 14.55], [-1.59, 4.58, 16.11], [-6.35, -1.83, 19.2], [-1.59, 4.58, 20.75], [-6.35, -1.83, 22.31], [-1.58, 4.6, 25.36], [-6.33, -1.82, 26.89], [-1.58, 4.6, 28.46], [-1.59, 6.42, 6.84], [-1.59, -0.92, 8.39], [-1.59, 6.42, 9.95], [-1.59, -0.92, 13.0], [-1.59, 6.42, 14.55], [-1.59, -0.92, 16.11], [-1.59, 6.42, 19.2], [-1.59, -0.92, 20.75], [-1.59, 6.42, 22.31], [-1.57, -0.9, 25.32], [-1.59, 6.44, 26.89], [-1.58, -0.87, 28.44], [-2.37, 2.29, 54.75], [-4.76, 1.84, 53.57], [-3.17, 0.0, 51.67], [-2.38, 2.29, 49.73], [-4.76, 1.83, 48.63], [-4.75, 1.84, 45.85], [-2.37, 2.3, 44.76], [-3.16, 0.01, 42.84], [-4.75, 1.84, 40.92], [-2.37, 2.3, 39.82], [-2.37, 2.29, 37.05], [-4.76, 1.84, 35.95], [-3.17, 0.01, 34.01], [-2.32, 2.28, 32.07], [-4.76, 1.93, 30.93], [-6.34, 3.67, 54.75], [-0.79, 0.46, 53.57], [-7.14, 1.38, 51.67], [-6.34, 3.67, 49.73], [-0.79, 0.46, 48.63], [-0.78, 0.46, 45.85], [-6.33, 3.67, 44.76], [-7.13, 1.38, 42.84], [-0.78, 0.46, 40.92], [-6.33, 3.67, 39.82], [-6.34, 3.67, 37.05], [-0.79, 0.46, 35.95], [-7.15, 1.4, 34.06], [-6.34, 3.68, 32.14], [-0.72, 0.43, 30.93], [-3.17, 6.42, 54.75], [-3.96, -2.29, 53.57], [-3.96, 4.13, 51.67], [-3.17, 6.42, 49.73], [-3.96, -2.29, 48.63], [-3.95, -2.28, 45.85], [-3.16, 6.42, 44.76], [-3.95, 4.13, 42.84], [-3.95, -2.28, 40.92], [-3.16, 6.42, 39.82], [-3.17, 6.42, 37.05], [-3.96, -2.29, 35.95], [-3.97, 4.12, 34.05], [-3.21, 6.39, 32.07], [-4.03, -2.32, 30.93], [-5.55, -0.46, 54.75], [-1.58, 4.59, 53.57], [-6.34, -2.74, 51.67], [-5.55, -0.46, 49.73], [-1.58, 4.58, 48.63], [-1.57, 4.59, 45.85], [-5.54, -0.45, 44.76], [-6.34, -2.74, 42.84], [-1.57, 4.59, 40.92], [-5.54, -0.45, 39.82], [-5.55, -0.46, 37.05], [-1.58, 4.58, 35.95], [-6.33, -2.74, 34.06], [-5.56, -0.38, 32.07], [-1.58, 4.59, 31.18]], "largest_force_eV_per_A": 0.05}, "notes_on_the_results": {"warnings": ["The slab of SrIn₂P₂ carries a field, by which its levels are put 0.20 eV lower at the interface than in its middle. The values are less sure for that.", "Alone, the slab of SrIn₂P₂ has states deep in its gap, as a face that isn't fully reconstructed does. Its bare levels, the dipole and the work may therefore be far from a real surface's, and so may the line-up where the crystals hardly bond.", "The joined cell has next to no gap in r²SCAN, so the offsets depend on how the states there are filled."]}, "run_times": ["structure search with the learned potential PET-MAD and D3 (144 atoms): 211 s on 16 vCPUs (AMD EPYC).", "r²SCAN+rVV10 potentials and edges of a bulk crystal in our DFT code, 2 runs (6 to 10 atoms): 5 to 7 s each on 16 vCPUs (Intel Xeon).", "HSE06 band edges of a bulk crystal in our DFT code, 2 runs (6 to 10 atoms): 6 to 7 s each on 16 vCPUs (AMD EPYC).", "r²SCAN+rVV10 relaxation of a slab in our DFT code, 3 runs (60 to 144 atoms): 25 to 550 s each on 16 vCPUs (AMD EPYC, Intel Xeon).", "r²SCAN+rVV10 single point of a slab in our DFT code, 3 runs (60 to 144 atoms): 57 to 439 s each on 16 vCPUs (AMD EPYC, Intel Xeon)."]}